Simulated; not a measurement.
{"series": "The (11-20) films of Pd2Al3 (D513)", "what_changes": "the thickness", "about": "These values are gathered from the members' own records, and the series may have further members that aren't given here. A pair of members is compared in the methods that have both. The methods disagree on it if two put it in opposite orders, each by more than any stated margin, and it's otherwise too close to tell if one is within that margin. Signs are counted likewise. A percentage is null where the mean size is within the margin. Agreement between methods doesn't show that they're right.", "quantities": [{"quantity": "the ballistic conductance per area along [0001], in 1/(fΩ m²)", "methods_and_checks": ["Plane-wave DFT in VASP, for perfect, free-standing cuts through the crystal, relaxed in r²SCAN in their shortest repeat, and scaled to each other method's lattice. PBEsol+SOC has spin–orbit coupling. Sizes are nominal. The ballistic conductance counts the open channels at 300 K, and isn't a resistivity. It hasn't been checked against measurements."], "members": [{"member": "0.21 nm, of Al3Pd2", "r²SCAN": 1.36, "PBEsol": 1.32, "RPBE": 1.31, "PBEsol+SOC": 1.2}, {"member": "0.42 nm, of Al6Pd4", "r²SCAN": 0.993, "PBEsol": 1.07, "RPBE": 1.01, "PBEsol+SOC": 0.98}, {"member": "0.63 nm, of Al9Pd6", "r²SCAN": 0.716, "PBEsol": 0.747, "RPBE": 0.716, "PBEsol+SOC": 0.719}, {"member": "0.84 nm, of Al12Pd8", "r²SCAN": 0.593, "PBEsol": 0.609, "RPBE": 0.566, "PBEsol+SOC": 0.575}, {"member": "1.05 nm, of Al15Pd10", "r²SCAN": 0.454, "PBEsol": 0.468, "RPBE": 0.452, "PBEsol+SOC": 0.451}, {"member": "1.48 nm, of Al21Pd14", "r²SCAN": 0.533, "PBEsol": 0.549, "RPBE": 0.541, "PBEsol+SOC": 0.511}], "agreement": {"margin": 0.01, "all methods": {"on_each_member's_sign": {"agree": 6, "disagree": 0}, "on_each_pair's_order": {"agree": 15, "disagree": 0}}, "PBEsol against r²SCAN": {"on_each_member's_sign": {"agree": 6, "disagree": 0}, "on_each_pair's_order": {"agree": 15, "disagree": 0}, "mean_difference": 0.019, "mean_absolute_difference_as_percent_of_the_mean_size": 4.2, "mean_absolute_difference_in_changes_between_members_as_percent_of_their_mean_size": 10.5}, "RPBE against r²SCAN": {"on_each_member's_sign": {"agree": 6, "disagree": 0}, "on_each_pair's_order": {"agree": 15, "disagree": 0}, "mean_difference": -0.009, "mean_absolute_difference_as_percent_of_the_mean_size": 2.2, "mean_absolute_difference_in_changes_between_members_as_percent_of_their_mean_size": 7.3}, "PBEsol+SOC against r²SCAN": {"on_each_member's_sign": {"agree": 6, "disagree": 0}, "on_each_pair's_order": {"agree": 15, "disagree": 0}, "mean_difference": -0.0355, "mean_absolute_difference_as_percent_of_the_mean_size": 4.7, "mean_absolute_difference_in_changes_between_members_as_percent_of_their_mean_size": 14.5}}}, {"quantity": "the ballistic conductance per area along [1-100], in 1/(fΩ m²)", "methods_and_checks": ["Plane-wave DFT in VASP, for perfect, free-standing cuts through the crystal, relaxed in r²SCAN in their shortest repeat, and scaled to each other method's lattice. PBEsol+SOC has spin–orbit coupling. Sizes are nominal. The ballistic conductance counts the open channels at 300 K, and isn't a resistivity. It hasn't been checked against measurements."], "members": [{"member": "0.21 nm, of Al3Pd2", "r²SCAN": 1.04, "PBEsol": 1.05, "RPBE": 1.01, "PBEsol+SOC": 1.02}, {"member": "0.42 nm, of Al6Pd4", "r²SCAN": 1.0, "PBEsol": 1.04, "RPBE": 0.997, "PBEsol+SOC": 0.956}, {"member": "0.63 nm, of Al9Pd6", "r²SCAN": 0.686, "PBEsol": 0.695, "RPBE": 0.655, "PBEsol+SOC": 0.63}, {"member": "0.84 nm, of Al12Pd8", "r²SCAN": 0.611, "PBEsol": 0.624, "RPBE": 0.592, "PBEsol+SOC": 0.569}, {"member": "1.05 nm, of Al15Pd10", "r²SCAN": 0.482, "PBEsol": 0.507, "RPBE": 0.475, "PBEsol+SOC": 0.466}, {"member": "1.48 nm, of Al21Pd14", "r²SCAN": 0.535, "PBEsol": 0.551, "RPBE": 0.539, "PBEsol+SOC": 0.5}], "agreement": {"margin": 0.02, "all methods": {"on_each_member's_sign": {"agree": 6, "disagree": 0}, "on_each_pair's_order": {"agree": 14, "disagree": 0, "too_close_to_tell": 1}}, "PBEsol against r²SCAN": {"on_each_member's_sign": {"agree": 6, "disagree": 0}, "on_each_pair's_order": {"agree": 14, "disagree": 0, "too_close_to_tell": 1}, "mean_difference": 0.0188, "mean_absolute_difference_as_percent_of_the_mean_size": 2.6, "mean_absolute_difference_in_changes_between_members_as_percent_of_their_mean_size": 4.8}, "RPBE against r²SCAN": {"on_each_member's_sign": {"agree": 6, "disagree": 0}, "on_each_pair's_order": {"agree": 14, "disagree": 0, "too_close_to_tell": 1}, "mean_difference": -0.0143, "mean_absolute_difference_as_percent_of_the_mean_size": 2.2, "mean_absolute_difference_in_changes_between_members_as_percent_of_their_mean_size": 6.3}, "PBEsol+SOC against r²SCAN": {"on_each_member's_sign": {"agree": 6, "disagree": 0}, "on_each_pair's_order": {"agree": 15, "disagree": 0}, "mean_difference": -0.0355, "mean_absolute_difference_as_percent_of_the_mean_size": 4.9, "mean_absolute_difference_in_changes_between_members_as_percent_of_their_mean_size": 6.5}}}, {"quantity": "the excess energy over the bulk and any surplus element, for the nominal surface, as a mean of both faces, in J/m²", "methods_and_checks": ["Plane-wave DFT in VASP, for perfect, free-standing cuts through the crystal, relaxed in r²SCAN in their shortest repeat, and scaled to each other method's lattice. PBEsol+SOC has spin–orbit coupling. Sizes are nominal. The ballistic conductance counts the open channels at 300 K, and isn't a resistivity. It hasn't been checked against measurements."], "members": [{"member": "0.21 nm, of Al3Pd2", "r²SCAN": 1.4, "PBEsol": 1.45, "RPBE": 1.1}, {"member": "0.42 nm, of Al6Pd4", "r²SCAN": 1.49, "PBEsol": 1.53, "RPBE": 1.17}, {"member": "0.63 nm, of Al9Pd6", "r²SCAN": 1.49, "PBEsol": 1.53, "RPBE": 1.18}, {"member": "0.84 nm, of Al12Pd8", "r²SCAN": 1.49, "PBEsol": 1.53, "RPBE": 1.18}, {"member": "1.05 nm, of Al15Pd10", "r²SCAN": 1.49, "PBEsol": 1.53, "RPBE": 1.18}, {"member": "1.48 nm, of Al21Pd14", "r²SCAN": 1.51, "PBEsol": 1.55, "RPBE": 1.2}], "agreement": {"margin": 0.03, "all methods": {"on_each_member's_sign": {"agree": 6, "disagree": 0}, "on_each_pair's_order": {"agree": 5, "disagree": 0, "too_close_to_tell": 10}}, "PBEsol against r²SCAN": {"on_each_member's_sign": {"agree": 6, "disagree": 0}, "on_each_pair's_order": {"agree": 5, "disagree": 0, "too_close_to_tell": 10}, "mean_difference": 0.0417, "mean_absolute_difference_as_percent_of_the_mean_size": 2.8, "mean_absolute_difference_in_changes_between_members_as_percent_of_their_mean_size": 9.1}, "RPBE against r²SCAN": {"on_each_member's_sign": {"agree": 6, "disagree": 0}, "on_each_pair's_order": {"agree": 5, "disagree": 0, "too_close_to_tell": 10}, "mean_difference": -0.31, "mean_absolute_difference_as_percent_of_the_mean_size": 21.0, "mean_absolute_difference_in_changes_between_members_as_percent_of_their_mean_size": 18.2}}}]}